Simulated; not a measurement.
{"material": "F-43m CdS(100) on C2/m Al₂O₃(100)", "family": "junctions of semiconductors and insulators", "design": {"substrate": "Al2O3 C2/m", "film": "CdS F-43m", "fit": 1}, "method": "One abrupt interface between two stoichiometric slabs in vacuum, at 0 K, with the film strained to the substrate. Indices are on the axes of each space group's standard setting. Each crystal was relaxed beforehand in r²SCAN+rVV10 in VASP. The learned potential PET-MAD ranked its faces and endings, and with D3 chose the arrangement, and but for magnetic metals and some other magnets set the film's thinning and inner displacements and each slab's far face, which DFT holds as they are. r²SCAN+rVV10 in our DFT code (PAW, 480 eV, dipole correction) relaxed up to 6 Å on each side of the interface, and the same atoms of each slab alone, for up to three pairs of endings. The values are those of the pair with the highest work of separation less the cost of its two cuts, which is the potential's less what the bare slabs gain in DFT. Band edges are those of the unstrained bulk crystals in HSE06, plus any spin–orbit shift from r²SCAN in VASP, lined up by the atoms' potentials in each slab's middle, and followed to the interface along any field there.", "check_against_measurements": {"summary": "The valence offsets were compared with published measurements on 103 pairs, whatever face was measured, and the conduction offsets on 40, many of them derived from measured gaps. They were 0.91 and 0.93 eV off (root mean square). Half of the valence offsets were within 0.38 eV, but 19 missed by over 1 eV, and the worst by 3.9 eV. Sorted afterwards, those with a face that is said to be made neutral by a partly filled plane, or with a warning of a field, did no better than predicting no change, and those with a gap of over 6 eV were about 1.2 eV off. The work and the dipole are unchecked. About a fifth of the library was added after this comparison: most of its magnets, ordered alloys and semimetals, every crystal of over 24 atoms, and those with Pr, Nd or a noble gas.", "properties": {"valence offset": {"bar": "missed, with a mean error in a change of 0.92 eV, against a bar of 0.35 and 1.76 for predicting no change", "least_change_taken_as_resolved": "0.95 eV"}, "conduction offset": {"bar": "missed, with a mean error in a change of 0.70 eV, against a bar of 0.35 and 1.42 for predicting no change", "least_change_taken_as_resolved": "0.95 eV"}}}, "known_limit": "Our DFT code often warns that a k-mesh, which is shifted off Γ, lacks the crystal's symmetry. For 107 bulk crystals with that warning, the HSE06 gaps were within 0.1 eV of VASP's. Its effect on the slabs is untested.", "warnings": ["Nothing tests how far the two crystals would react in time, or whether this interface could be grown. Other faces, endings or oxygen contents can give very different values."], "caution": "Some of these results are doubtful; see the notes after them.", "substrate": {"formula": "Al2O3", "space_group": "C2/m", "lattice_lengths_A": [11.754, 2.903, 5.61], "face": "(100)", "cells_in_the_ending": 1, "outer_planes_before_relaxing": "AlO₂, Al at 0.9 Å, O₂ at 2.0 Å", "on_the_relaxed_bare_face": "each element's outermost atom lies at a depth of 0.0 Å for O and 0.3 Å for Al", "hse06_gap_eV": 6.64, "r2scan_rvv10_gap_without_spin_orbit_coupling_eV": 5.57, "spin_orbit_coupling_included": false, "bare_ionisation_energy_eV": 7.94, "bare_electron_affinity_eV": 1.3}, "film": {"formula": "CdS", "space_group": "F-43m", "lattice_lengths_A": [5.862, 5.862, 5.862], "face": "(100)", "cells_in_the_ending": 2, "outer_planes_before_relaxing": "Cd, S₂ at 1.5 Å, Cd₂ at 2.9 Å", "on_the_relaxed_bare_face": "each element's outermost atom lies at a depth of 0.0 Å for Cd and 0.2 Å for S", "note": "The lattice lengths are the unstrained crystal's, and the bare levels the strained film's.", "hse06_gap_eV": 2.11, "r2scan_rvv10_gap_without_spin_orbit_coupling_eV": 1.5, "spin_orbit_coupling_included": true, "bare_ionisation_energy_eV": 6.08, "bare_electron_affinity_eV": 3.97}, "fit": "2 cells of CdS(100) on 2 of Al₂O₃(100), with [001] along [001], in 32.6 Å² and 112 atoms; the film is strained by −1.0% and −4.3% in the plane and +4.0% along its normal", "values": {"valence_offset_eV": 2.2, "conduction_offset_eV": -2.33, "work_of_separation_J_per_m2": 0.52, "shortest_distance_across_A": 2.39, "interface_dipole_eV": 0.34, "alignment": "straddling (type I), with the lower conduction edge in CdS and the higher valence edge in CdS"}, "standard_errors": {}, "definitions": {"valence_offset_eV": "The film's valence edge less the substrate's.", "conduction_offset_eV": "The film's conduction edge less the substrate's.", "work_of_separation_J_per_m2": "The energy to part the interface into two relaxed slabs, with the film still strained.", "shortest_distance_across_A": "The shortest distance between an atom of the substrate and one of the film.", "interface_dipole_eV": "How far joining raises the film's levels against the substrate's, from where a common vacuum level puts them."}, "search": ["the learned potential PET-MAD, with D3's dispersion, relaxed 32 placings of 2 pairs of endings, and has a work of separation of 0.50 J/m² for this one", "Al₂O₃ ends, before relaxing and in one cell of its face, in AlO₂, Al at 0.9 Å, O₂ at 2.0 Å", "CdS(100) is made neutral by a partly filled outer plane, and ends, before relaxing and in 2 cells of its face, in Cd, S₂ at 1.5 Å, Cd₂ at 2.9 Å"], "other_endings": ["in the same DFT with CdS ending in S, Cd₂ at 1.5 Å, S₂ at 2.9 Å, which ranks 0.54 J/m² behind: valence offset −0.12 eV, conduction offset −4.65 eV, dipole −0.25 eV and work of separation 0.27 J/m², with a bare ionisation energy of 7.81 eV for CdS and S–Al nearest across (its joined cell's furthest atom, of S, moved 0.81 Å)"], "bonding": "shortest distance across 2.39 Å (Cd–O, the film's atom first); contacts within 1.17 times their covalent radii and 0.7 Å of both atoms' shortest: Cd–O 3.1 per nm² at 2.39 Å", "structure": {"cell_A": [[0.0, 5.61, 0.0], [-5.806, 0.0, 0.0], [0.0, 0.0, 60.48]], "symbols": "O O Al Al O O Al Al O O O O Al Al O O Al Al O O O O Al Al O O Al Al O O O O Al Al O O Al Al O O O O Al Al O O Al Al O O O O Al Al O O Al Al O O O O Al Al O O Al Al O O O O Al Al O O Al Al O O Cd S S Cd Cd S S Cd Cd S S Cd Cd S S Cd Cd S S Cd Cd S S Cd Cd S S Cd Cd S S Cd", "substrate_atoms": 80, "positions_from_the_learned_potential_A": [[-1.45, 1.14, 7.56], [-1.45, 4.31, 7.58], [-2.9, 5.53, 7.82], [-1.45, 2.72, 8.4], [-2.9, 2.7, 9.41], [-2.9, 5.56, 9.63], [-1.45, 5.52, 10.6], [-2.9, 2.8, 11.29], [-1.45, 3.97, 11.38], [-1.45, 1.45, 11.49], [-2.9, 2.64, 13.24], [-0.0, 0.11, 13.37], [-1.45, 1.28, 13.41], [-2.9, 4.16, 14.18], [-1.45, 4.11, 15.16], [-1.45, 1.41, 15.27], [-2.9, 1.36, 16.25], [-1.45, 4.23, 17.02], [-2.9, 5.41, 17.06], [-0.0, 2.88, 17.19], [-1.45, 4.06, 18.94], [-1.45, 1.53, 19.07], [-2.9, 2.71, 19.11], [-1.45, 5.59, 19.88], [-2.9, 5.54, 20.86], [-2.9, 2.83, 20.97], [-1.45, 2.78, 21.95], [-2.9, 0.05, 22.72], [-1.45, 1.23, 22.76], [-1.45, 4.31, 22.89], [-2.91, 5.49, 24.64], [-5.8, 2.97, 24.76], [-1.45, 4.14, 24.82], [-2.92, 1.41, 25.55], [-1.44, 1.37, 26.49], [-1.45, 4.25, 26.69], [-0.0, 4.19, 27.68], [-1.47, 1.44, 28.29], [-0.01, 2.63, 28.53], [-0.02, 0.14, 28.61], [-4.35, 1.14, 7.56], [-4.35, 4.31, 7.58], [-5.81, 5.53, 7.82], [-4.35, 2.72, 8.4], [-5.81, 2.7, 9.41], [-5.8, 5.56, 9.63], [-4.35, 5.52, 10.6], [-5.8, 2.8, 11.29], [-4.35, 3.97, 11.38], [-4.35, 1.45, 11.49], [-5.81, 2.64, 13.24], [-2.9, 0.11, 13.37], [-4.35, 1.28, 13.41], [0.0, 4.16, 14.18], [-4.35, 4.11, 15.16], [-4.35, 1.41, 15.27], [0.0, 1.36, 16.25], [-4.35, 4.23, 17.02], [0.0, 5.41, 17.06], [-2.9, 2.88, 17.19], [-4.35, 4.06, 18.94], [-4.35, 1.53, 19.07], [0.0, 2.71, 19.11], [-4.35, 5.59, 19.88], [0.0, 5.54, 20.86], [0.0, 2.83, 20.97], [-4.35, 2.78, 21.95], [0.0, 0.05, 22.72], [-4.35, 1.23, 22.76], [-4.35, 4.31, 22.89], [-5.8, 5.49, 24.64], [-2.91, 2.97, 24.76], [-4.35, 4.14, 24.82], [-5.79, 1.41, 25.54], [-4.36, 1.37, 26.55], [-4.35, 4.25, 26.71], [-2.9, 4.24, 27.71], [-4.32, 1.43, 28.43], [-2.89, 2.65, 28.49], [-2.87, 0.2, 28.56], [-2.99, 2.49, 52.92], [-4.64, 4.11, 52.68], [-1.34, 0.86, 52.68], [-0.09, 2.49, 51.16], [-2.99, 5.29, 51.11], [-1.54, 3.87, 49.6], [-4.44, 1.1, 49.6], [-2.99, 2.49, 48.09], [-0.08, 5.29, 48.09], [-4.44, 3.89, 46.56], [-1.54, 1.09, 46.56], [-0.08, 2.49, 45.04], [-2.99, 5.29, 45.04], [-1.54, 3.89, 43.51], [-4.44, 1.09, 43.51], [-2.99, 2.49, 41.99], [-0.08, 5.29, 41.99], [-4.44, 3.89, 40.46], [-1.54, 1.09, 40.46], [-0.08, 2.49, 38.94], [-2.99, 5.29, 38.94], [-1.54, 3.89, 37.41], [-4.44, 1.09, 37.41], [-2.99, 2.49, 35.89], [-0.08, 5.29, 35.89], [-4.42, 3.93, 34.38], [-1.53, 1.07, 34.39], [-0.07, 2.5, 32.89], [-2.97, 5.31, 32.8], [-1.74, 3.63, 31.39], [-4.26, 1.32, 31.28], [-0.08, 5.22, 30.92]], "relaxed_positions_A": [[-1.45, 1.14, 7.56], [-1.45, 4.31, 7.58], [-2.9, 5.53, 7.82], [-1.45, 2.72, 8.4], [-2.9, 2.7, 9.41], [-2.9, 5.56, 9.63], [-1.45, 5.52, 10.6], [-2.9, 2.8, 11.29], [-1.45, 3.97, 11.38], [-1.45, 1.45, 11.49], [-2.9, 2.64, 13.24], [0.0, 0.11, 13.37], [-1.45, 1.28, 13.41], [-2.9, 4.16, 14.18], [-1.45, 4.11, 15.16], [-1.45, 1.41, 15.27], [-2.9, 1.36, 16.25], [-1.45, 4.23, 17.02], [-2.9, 5.41, 17.06], [0.0, 2.88, 17.19], [-1.45, 4.06, 18.94], [-1.45, 1.53, 19.07], [-2.9, 2.71, 19.11], [-1.45, 5.59, 19.88], [-2.9, 5.54, 20.86], [-2.9, 2.83, 20.97], [-1.45, 2.78, 21.95], [-2.9, 0.05, 22.72], [-1.45, 1.23, 22.76], [-1.45, 4.31, 22.89], [-2.91, 5.49, 24.65], [-5.8, 2.97, 24.76], [-1.45, 4.14, 24.82], [-2.92, 1.41, 25.56], [-1.44, 1.37, 26.5], [-1.45, 4.24, 26.7], [-0.0, 4.19, 27.69], [-1.47, 1.44, 28.3], [-0.01, 2.62, 28.53], [-0.02, 0.14, 28.61], [-4.35, 1.14, 7.56], [-4.35, 4.31, 7.58], [-5.81, 5.53, 7.82], [-4.35, 2.72, 8.4], [-5.81, 2.7, 9.41], [-5.8, 5.56, 9.63], [-4.35, 5.52, 10.6], [-5.8, 2.8, 11.29], [-4.35, 3.97, 11.38], [-4.35, 1.45, 11.49], [-5.81, 2.64, 13.24], [-2.9, 0.11, 13.37], [-4.35, 1.28, 13.41], [0.0, 4.16, 14.18], [-4.35, 4.11, 15.16], [-4.35, 1.41, 15.27], [0.0, 1.36, 16.25], [-4.35, 4.23, 17.02], [0.0, 5.41, 17.06], [-2.9, 2.88, 17.19], [-4.35, 4.06, 18.94], [-4.35, 1.53, 19.07], [0.0, 2.71, 19.11], [-4.35, 5.59, 19.88], [0.0, 5.54, 20.86], [0.0, 2.83, 20.97], [-4.35, 2.78, 21.95], [0.0, 0.05, 22.72], [-4.35, 1.23, 22.76], [-4.35, 4.31, 22.89], [-5.8, 5.49, 24.64], [-2.91, 2.97, 24.77], [-4.35, 4.14, 24.83], [-5.79, 1.41, 25.55], [-4.36, 1.37, 26.55], [-4.35, 4.25, 26.71], [-2.9, 4.24, 27.71], [-4.33, 1.43, 28.43], [-2.9, 2.65, 28.49], [-2.88, 0.19, 28.56], [-2.98, 2.5, 52.96], [-4.63, 4.12, 52.72], [-1.33, 0.87, 52.73], [-0.08, 2.5, 51.2], [-2.98, 5.3, 51.15], [-1.53, 3.88, 49.64], [-4.43, 1.11, 49.64], [-2.98, 2.5, 48.13], [-0.08, 5.3, 48.13], [-4.43, 3.9, 46.6], [-1.53, 1.1, 46.6], [-0.08, 2.5, 45.08], [-2.98, 5.3, 45.08], [-1.53, 3.9, 43.55], [-4.43, 1.1, 43.55], [-2.98, 2.5, 42.03], [-0.08, 5.3, 42.03], [-4.43, 3.9, 40.5], [-1.53, 1.1, 40.5], [-0.08, 2.5, 38.98], [-2.98, 5.3, 38.98], [-1.53, 3.9, 37.46], [-4.43, 1.1, 37.46], [-2.98, 2.5, 35.93], [-0.08, 5.3, 35.93], [-4.42, 3.93, 34.41], [-1.53, 1.08, 34.42], [-0.07, 2.5, 32.93], [-2.97, 5.31, 32.85], [-1.75, 3.64, 31.41], [-4.26, 1.32, 31.31], [-0.07, 5.23, 30.94]], "largest_force_eV_per_A": 0.043}, "notes_on_the_results": {"warnings": ["CdS's bare levels, and so the dipole, are those of its partly filled plane, and may be far from a real surface's. So may the line-up, where the crystals hardly bond.", "Alone, the slab of CdS has rearranged, moving an atom of Cd by 1.3 Å, much as in the joined cell. Its bare levels are that slab's, and the work is measured against it."]}, "run_times": ["structure search with the learned potential PET-MAD and D3 (112 atoms): 207 s on 16 vCPUs (AMD EPYC).", "r²SCAN+rVV10 potentials and edges of a bulk crystal in our DFT code, 2 runs (2 to 10 atoms): 5 to 13 s each on 16 vCPUs (Intel Xeon).", "HSE06 band edges of a bulk crystal in our DFT code, 2 runs (2 to 10 atoms): 7 to 27 s each on 16 vCPUs (Intel Xeon).", "r²SCAN+rVV10 relaxation of a slab in our DFT code, 5 runs (32 to 112 atoms): 23 to 402 s each on 16 vCPUs (AMD EPYC, Intel Xeon).", "r²SCAN+rVV10 single point of a slab in our DFT code, 5 runs (32 to 112 atoms): 22 to 137 s each on 16 vCPUs (AMD EPYC, Intel Xeon)."]}